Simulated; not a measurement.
{"property": "local vibrational modes of a defect", "host": "wurtzite AlN", "formula": "AlN", "defect": "C on a site of Al", "symbol": "C_Al", "charge": "0", "space_group_of_the_host": "P6_3mc", "series": ["Local modes of an atom on a site of Al in wurtzite AlN", "Local modes of C_Al in wurtzite AlN, by charge", "Local modes of C_Al(0) across hosts"], "method": "Every value is calculated by DFT, and not measured, in the plane-wave PAW program VASP 6.6.1, and is in the meta-GGA r²SCAN unless it's under another method's name. The cell has 72 sites, on the lattice of r²SCAN in our DFT code, with one mean-value k-point, a cutoff of 500 eV and the PAW files Al, C_GW_new and N_GW_new. Each run began with a rough one in PBEsol. The form and spin that it starts from were the lowest at this charge in HSE06, in a search of many sites, shapes and spins in our DFT code, in which this charge is stable for some Fermi levels. That leaves out states whose carrier spreads into the host's bands. Such a search misses a lower form in about 4% of cases. r²SCAN relaxed that start, and moved the light atom (C#1) by ±0.02 Å along three axes. The other force constants began as the perfect supercell's in r²SCAN, with guessed springs for new bonds. Those that a local mode needs were then calculated, by further moves along it, until at least 95% of it lay along calculated moves. That analysis is by our own code. To compare methods, the screened hybrid HSE06 and the GGAs PBEsol and RPBE were each set to relax the defect in that cell, and to move it there along the highest of those modes, up to three (only the highest of a degenerate set), allowing for a small change in their shape. All keep that one lattice. Each method's own would change its values. There is no dispersion term, spin–orbit coupling, temperature or zero-point expansion of the lattice.", "lab_check": "For modes of heavier atoms, r²SCAN passed a check against 45 measured lines in semiconductors, with none in an oxide. It found no mode for one. Its harmonic values of the rest were 2.0% off on average and 9% at worst, and its changes between defects in one host were 8% off, with the right sign in 269 of the 270 that were over 3%. HSE06 was about 2% off, and PBEsol and RPBE 3 to 4% too low. Over both H and heavier atoms, 45 isotope shifts were 4.6% off. Most of the measured lines were read in abstracts, reviews and tables, and no mode in a gap of the host's bands was among them.", "known_error": "In 95 defects in oxides, nitrides and other crystals with wide gaps, a cell of about twice this size changed local modes by 0.5% on average and 2.6% at most, but for one that relaxed otherwise. A 2×2×2 k-mesh changed those of about 120 defects by 0.2% on average and 3% at most. Harder PAW files at 950 eV changed 115 defects' modes by 0.5% on average and 7% at most. Moving every atom changed three defects' by at most 0.2%. A mode near a band's edge can count as local in one cell and not in another, and one can be missed if it's weakly localised, above all in a gap, or if it lies mostly on a displaced neighbour. Under 1,000 cm⁻¹ HSE06's values, which come from its forces, are now and then rough. ", "definitions": "A local mode here lies outside the perfect crystal's phonon bands (over 1% above their top, or in a gap and 2.5% clear of them), and has at least 30% of its kinetic energy on the light atoms and their neighbours. The defect's other atoms may have modes of their own, which are given apart, and only where they were calculated and lie over 2% above the bands. The point group is that of the atoms within about 3 Å of the defect, to 0.05 Å. Modes that it makes degenerate are given as one, at their mean, since the cell's shape and its k-points can split them, and can lower the point group too. Wavenumbers are harmonic unless they're called anharmonic, and are for each element's commonest isotope. Whether a mode shows in infrared absorption or Raman scattering isn't calculated. A light atom's force constants and own wavenumbers are with every other atom held, along its three principal axes, and aren't lines of a spectrum. Its quartiles are those of the wavenumbers among which its kinetic energy along that axis is shared once all atoms move. Inside the host's bands these are rough, since they rest mostly on the perfect crystal's force constants, and are no sharp lines. A small v is a vacancy.", "notes": ["In the search this charge was stable over less than 0.15 eV of Fermi levels in HSE06, so it may not occur in equilibrium."], "structure_in_r²SCAN": {"shape": "One C lies 0.62 Å from a 4-fold site of Al, with 3 N at 1.49 to 1.50 Å.", "point_group": "Cs", "atoms_Å": {"C#1": "0.000 0.000 0.000", "N#2": "-0.380 -0.219 1.423", "N#3": "-0.406 1.273 -0.679", "N#4": "0.902 -0.987 -0.681", "Al#5": "2.622 -0.233 -0.183"}, "largest_force_left_eV/Å": 0.009}, "electrons_in_r²SCAN": {"net_spin_μB": 1, "moments_in_the_atoms'_spheres_μB": {"C#1": 0.48}, "least_gap_within_one_spin_at_the_k_point_eV": 2.58, "energies_of_other_net_spins_above_it_unrelaxed_eV": {"3 μB": 4.62}}, "top_of_the_host's_phonon_bands_in_r²SCAN": "898 cm⁻¹, from the force constants of a perfect cell of 160 sites. Those lack the long-range field of the longest longitudinal optical waves, which may lie higher, or in a gap. Without that field a gap among the optical bands can also close, and a mode in it then isn't listed.", "local_modes": [{"r²SCAN_wavenumber_cm⁻¹": 971, "degeneracy": 1, "lies": "8% above the host's phonon bands", "shares_of_its_kinetic_energy": {"C#1": 0.66, "N#2": 0.12, "N#3": 0.07, "N#4": 0.05}, "moves_for_a_longest_of_1": {"C#1": "0.21 0.28 -0.94", "N#2": "-0.10 -0.10 0.38", "N#3": "0.00 -0.14 0.28", "N#4": "-0.07 -0.02 0.25"}, "changes_of_bonds_with_those_moves": {"C#1–N#2": 1.39, "C#1–N#3": -0.85, "C#1–N#4": -0.51}, "direction_of_C#1's_move": "20° from the c axis", "isotopes_in_r²SCAN": [{"change": "¹³C in place of ¹²C at C#1", "wavenumber_cm⁻¹": 946, "shift_cm⁻¹": -24.6}], "by_method_cm⁻¹": {"r²SCAN": 971, "HSE06": 1020, "PBEsol": 1002, "RPBE": 982}, "methods'_range_as_%_of_their_mean": 5.0}, {"r²SCAN_wavenumber_cm⁻¹": 960, "degeneracy": 1, "lies": "7% above the host's phonon bands", "shares_of_its_kinetic_energy": {"C#1": 0.63, "N#4": 0.1, "N#3": 0.09, "N#2": 0.06}, "moves_for_a_longest_of_1": {"C#1": "-0.54 0.83 0.14", "N#2": "0.15 -0.23 -0.06", "N#3": "0.19 -0.29 0.04", "N#4": "0.18 -0.31 -0.11", "Al#5": "0.04 0.05 0.01"}, "changes_of_bonds_with_those_moves": {"C#1–N#2": -0.21, "C#1–N#3": -1.11, "C#1–N#4": 1.29}, "direction_of_C#1's_move": "82° from the c axis", "isotopes_in_r²SCAN": [{"change": "¹³C in place of ¹²C at C#1", "wavenumber_cm⁻¹": 937, "shift_cm⁻¹": -23.0}], "by_method_cm⁻¹": {"r²SCAN": 960, "HSE06": 1009, "PBEsol": 992, "RPBE": 973}, "methods'_range_as_%_of_their_mean": 5.0}, {"r²SCAN_wavenumber_cm⁻¹": 600, "degeneracy": 1, "lies": "in the gap between the host's phonon bands, from 577 to 623 cm⁻¹", "motion": "It's mostly a motion of other atoms, with under a tenth of its kinetic energy on C#1.", "shares_of_its_kinetic_energy": {"N#4": 0.4, "N#3": 0.22, "Al#5": 0.13}, "moves_for_a_longest_of_1": {"N#3": "-0.57 -0.42 -0.19", "N#4": "0.88 0.37 0.30", "Al#5": "-0.30 -0.22 -0.17"}, "changes_of_bonds_with_those_moves": {"C#1–N#3": -0.14, "C#1–N#4": 0.18}, "by_method_cm⁻¹": {"r²SCAN": 600, "HSE06": 596, "PBEsol": 577, "RPBE": 586}, "methods'_range_as_%_of_their_mean": 3.9}], "light_atoms_in_r²SCAN": [{"atom": "C#1", "neighbours_Å": {"N#2": 1.489, "N#3": 1.499, "N#4": 1.5}, "principal_axes": [{"axis": "-0.22 -0.24 0.95", "force_constant_eV/Å²": 31.5, "own_wavenumber_cm⁻¹": 845, "quartiles_cm⁻¹": [530, 970, 970]}, {"axis": "-0.52 0.85 0.09", "force_constant_eV/Å²": 30.4, "own_wavenumber_cm⁻¹": 830, "quartiles_cm⁻¹": [490, 960, 960]}, {"axis": "0.82 0.48 0.31", "force_constant_eV/Å²": 3.0, "own_wavenumber_cm⁻¹": 261, "quartiles_cm⁻¹": [210, 230, 270]}]}], "bonds_by_method_Å": {"mean from C#1 to N#2, N#3 and N#4": {"r²SCAN": 1.496, "HSE06": 1.484, "PBEsol": 1.477, "RPBE": 1.488}}, "host_crystal": {"primitive_cell_Å": ["3.1071 0.0000 0.0000", "-1.5536 2.6908 0.0000", "0.0000 0.0000 4.9789"], "supercell_matrices": {"72 sites": [[-3, -1, -1], [3, 1, -1], [0, -3, 1]]}}, "run_times": ["r²SCAN relaxation, force constants and local modes, in VASP, in the small cell (72 atoms): 3,784 s on 16 vCPUs (Intel Xeon).", "HSE06 relaxation and displacements, in VASP, in the small cell (72 atoms): 1,107 s on 32 vCPUs (AMD EPYC).", "PBEsol relaxation and displacements, in VASP, in the small cell (72 atoms): 618 s on 16 vCPUs (AMD EPYC).", "RPBE relaxation and displacements, in VASP, in the small cell (72 atoms): 448 s on 16 vCPUs (AMD EPYC).", "r²SCAN single point at another spin, in VASP, in the small cell (72 atoms): 147 s on 16 vCPUs (AMD EPYC)."]}